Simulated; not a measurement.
{"series": "Tensile strength of grain boundaries of Ni (fcc) with Li", "what_changes": "the boundary, and with it the coverage", "about": "These values are gathered from the members' own records, and the series may have further members that aren't given here. A pair of members is compared in the methods that have both. The methods disagree on it if two put it in opposite orders, each by more than any stated margin, and it's otherwise too close to tell if one is within that margin. Signs are counted likewise. A percentage is null where the mean size is within the margin. Agreement between methods doesn't show that they're right.", "quantities": [{"quantity": "the ideal tensile strength, in GPa", "methods_and_checks": ["Plane-wave PAW DFT in VASP 6.6.1 (our patched build, which its runs name), at 0 K, without vibrations or spin–orbit coupling. A periodic bicrystal is stretched along its boundaries' normal, with its width held at the bulk's and no shear strain, and its atoms are relaxed at each step. The strength is the highest normal stress on that path. r²SCAN, PBEsol and RPBE each have a path of their own, on their own lattice and with their own random shaking. The cell is too small for a crack or a dislocation to start locally, so this is an ideal strength, far above a real one. In our tests, other shaking and a finer k-mesh changed 15 strengths of six boundaries by a median 2%, but one by over 10% (Cu with Bi), and moved Cu's stresses before the peak by up to 9% of its strength, and Al's by about 5%. Merely rerunning an Ir boundary that rearranges changed its strength by up to 12%. Doubling the cell's narrow side lowered the strength of Mo's Σ5 (310) by 11%, and made the Σ3 (111) of Mo and W give way sooner too, but didn't change that of NiAl's Σ5 (310). A second code, our DFT code, with the unstretched cell's height and shear relaxed, gave seven r²SCAN strengths from 5% lower to 0.5% higher. This sort passed its lab check, of the sign of a guest's effect in metals, but with no margin. By the median of two or three boundaries, r²SCAN had the right sign for 36 of 37 pairs of guest and metal that mechanical tests find embrittled, and for 4 of 6 that they find strengthened. Three of those six changes are within 2% of zero, and it wrongly has Th weaken Ir by about 30%. Two more pairs had too few values. Most of the measurements are loose, and the strengths' sizes are unchecked."], "members": [{"member": "Σ5 (210)[001] symmetric tilt boundary, at 7.4 atoms per nm²"}, {"member": "Σ5 (310)[001] symmetric tilt boundary, at 5.2 atoms per nm²"}]}, {"quantity": "its change from that of the clean boundary, in per cent", "methods_and_checks": ["Plane-wave PAW DFT in VASP 6.6.1 (our patched build, which its runs name), at 0 K, without vibrations or spin–orbit coupling. A periodic bicrystal is stretched along its boundaries' normal, with its width held at the bulk's and no shear strain, and its atoms are relaxed at each step. The strength is the highest normal stress on that path. r²SCAN, PBEsol and RPBE each have a path of their own, on their own lattice and with their own random shaking. The cell is too small for a crack or a dislocation to start locally, so this is an ideal strength, far above a real one. In our tests, other shaking and a finer k-mesh changed 15 strengths of six boundaries by a median 2%, but one by over 10% (Cu with Bi), and moved Cu's stresses before the peak by up to 9% of its strength, and Al's by about 5%. Merely rerunning an Ir boundary that rearranges changed its strength by up to 12%. Doubling the cell's narrow side lowered the strength of Mo's Σ5 (310) by 11%, and made the Σ3 (111) of Mo and W give way sooner too, but didn't change that of NiAl's Σ5 (310). A second code, our DFT code, with the unstretched cell's height and shear relaxed, gave seven r²SCAN strengths from 5% lower to 0.5% higher. This sort passed its lab check, of the sign of a guest's effect in metals, but with no margin. By the median of two or three boundaries, r²SCAN had the right sign for 36 of 37 pairs of guest and metal that mechanical tests find embrittled, and for 4 of 6 that they find strengthened. Three of those six changes are within 2% of zero, and it wrongly has Th weaken Ir by about 30%. Two more pairs had too few values. Most of the measurements are loose, and the strengths' sizes are unchecked."], "members": [{"member": "Σ5 (210)[001] symmetric tilt boundary, at 7.4 atoms per nm²"}, {"member": "Σ5 (310)[001] symmetric tilt boundary, at 5.2 atoms per nm²"}]}]}